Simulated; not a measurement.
{"material": "Pbcn MgNb₂O₆(100) on R-3 MgTiO₃(01-12)", "family": "junctions of semiconductors and insulators", "design": {"substrate": "MgTiO3", "film": "MgNb2O6", "fit": 1}, "method": "One abrupt interface between two stoichiometric slabs in vacuum, at 0 K, with the film strained to the substrate. Indices are on the axes of each space group's standard setting. Each crystal was relaxed beforehand in r²SCAN+rVV10 in VASP. The learned potential PET-MAD ranked its faces and endings, and with D3 chose the arrangement, and but for magnetic metals and some other magnets set the film's thinning and inner displacements and each slab's far face, which DFT holds as they are. r²SCAN+rVV10 in our DFT code (PAW, 480 eV, dipole correction) relaxed up to 6 Å on each side of the interface, and the same atoms of each slab alone, for up to three pairs of endings. The values are those of the pair with the highest work of separation less the cost of its two cuts, which is the potential's less what the bare slabs gain in DFT. Band edges are those of the unstrained bulk crystals in HSE06, plus any spin–orbit shift from r²SCAN in VASP, lined up by the atoms' potentials in each slab's middle, and followed to the interface along any field there.", "check_against_measurements": {"summary": "The valence offsets were compared with published measurements on 103 pairs, whatever face was measured, and the conduction offsets on 40, many of them derived from measured gaps. They were 0.91 and 0.93 eV off (root mean square). Half of the valence offsets were within 0.38 eV, but 19 missed by over 1 eV, and the worst by 3.9 eV. Sorted afterwards, those with a face that is said to be made neutral by a partly filled plane, or with a warning of a field, did no better than predicting no change, and those with a gap of over 6 eV were about 1.2 eV off. The work and the dipole are unchecked. About a fifth of the library was added after this comparison: most of its magnets, ordered alloys and semimetals, every crystal of over 24 atoms, and those with Pr, Nd or a noble gas.", "properties": {"valence offset": {"bar": "missed, with a mean error in a change of 0.92 eV, against a bar of 0.35 and 1.76 for predicting no change", "least_change_taken_as_resolved": "0.95 eV"}, "conduction offset": {"bar": "missed, with a mean error in a change of 0.70 eV, against a bar of 0.35 and 1.42 for predicting no change", "least_change_taken_as_resolved": "0.95 eV"}}}, "known_limit": "Our DFT code often warns that a k-mesh, which is shifted off Γ, lacks the crystal's symmetry. For 107 bulk crystals with that warning, the HSE06 gaps were within 0.1 eV of VASP's. Its effect on the slabs is untested.", "warnings": ["Only those faces of MgNb₂O₆ that have small cells were tried, so it may have one of lower energy.", "Nothing tests how far the two crystals would react in time, or whether this interface could be grown. Other faces, endings or oxygen contents can give very different values."], "caution": "Some of these results are doubtful; see the notes after them.", "substrate": {"formula": "MgTiO3", "space_group": "R-3", "lattice_lengths_A": [5.045, 5.045, 13.805], "face": "(01-12)", "cells_in_the_ending": 1, "outer_planes_before_relaxing": "O₂, MgTi at 0.4 Å, O₂ at 1.2 Å, MgTiO at 2.1 Å", "on_the_relaxed_bare_face": "each element's outermost atom lies at a depth of 0.0 Å for O, 0.4 Å for Mg and 0.5 Å for Ti", "hse06_gap_eV": 5.27, "r2scan_rvv10_gap_without_spin_orbit_coupling_eV": 4.02, "spin_orbit_coupling_included": false, "bare_ionisation_energy_eV": 7.64, "bare_electron_affinity_eV": 2.37}, "film": {"formula": "MgNb2O6", "space_group": "Pbcn", "lattice_lengths_A": [14.157, 5.684, 5.014], "face": "(100)", "cells_in_the_ending": 1, "outer_planes_before_relaxing": "Mg, O₄ at 1.2 Å, Nb₂ at 2.3 Å (the cut goes through a plane of Mg₂, and leaves it partly filled, with Mg)", "on_the_relaxed_bare_face": "each element's outermost atom lies at a depth of 0.0 Å for Mg, 0.4 Å for O and 1.6 Å for Nb", "note": "The lattice lengths are the unstrained crystal's, and the bare levels the strained film's.", "hse06_gap_eV": 5.18, "r2scan_rvv10_gap_without_spin_orbit_coupling_eV": 4.09, "spin_orbit_coupling_included": true, "bare_ionisation_energy_eV": 6.42, "bare_electron_affinity_eV": 1.24}, "fit": "1 cell of MgNb₂O₆(100) on 1 of MgTiO₃(01-12), with [001] along [2-1-10], in 27.5 Å² and 104 atoms; the film is strained by +0.6% and −4.2% in the plane and +1.9% along its normal", "values": {"valence_offset_eV": -0.06, "conduction_offset_eV": -0.14, "work_of_separation_J_per_m2": 1.67, "shortest_distance_across_A": 1.93, "interface_dipole_eV": -1.28, "alignment": "between types I and II, as the two valence edges are nearly level"}, "standard_errors": {}, "definitions": {"valence_offset_eV": "The film's valence edge less the substrate's.", "conduction_offset_eV": "The film's conduction edge less the substrate's.", "work_of_separation_J_per_m2": "The energy to part the interface into two relaxed slabs, with the film still strained.", "shortest_distance_across_A": "The shortest distance between an atom of the substrate and one of the film.", "interface_dipole_eV": "How far joining raises the film's levels against the substrate's, from where a common vacuum level puts them."}, "search": ["the learned potential PET-MAD, with D3's dispersion, relaxed 32 placings, and has a work of separation of 1.77 J/m² for this one", "MgTiO₃ ends, before relaxing and in one cell of its face, in O₂, MgTi at 0.4 Å, O₂ at 1.2 Å, MgTiO at 2.1 Å", "MgNb₂O₆ ends, before relaxing and in one cell of its face, in Mg, O₄ at 1.2 Å, Nb₂ at 2.3 Å (the cut goes through a plane of Mg₂, and leaves it partly filled, with Mg)"], "other_endings": [], "bonding": "shortest distance across 1.93 Å (Mg–O, the film's atom first); contacts within 1.17 times their covalent radii and 0.7 Å of both atoms' shortest: Mg–O 7.3 per nm² at 1.93–2.17 Å, O–Ti 3.6 per nm² at 2.14 Å, O–Mg 3.6 per nm² at 2.34 Å", "structure": {"cell_A": [[5.045, 0.0, 0.0], [0.0, 5.446, 0.0], [0.0, 0.0, 53.76]], "symbols": "O O Ti Mg O O Mg Ti O O O O Ti Mg O O Mg Ti O O O O Ti Mg O O Mg Ti O O O O Ti Mg O O Mg Ti O O O O Ti Mg O O Mg Ti O O Mg O O O O Nb Nb O O O O Nb Nb O O O O Mg Mg O O O O Nb Nb O O O O Nb Nb O O O O Mg Mg O O O O Nb Nb O O O O Nb Nb O O O O Mg", "substrate_atoms": 50, "positions_from_the_learned_potential_A": [[4.34, 3.89, 7.38], [3.44, 1.09, 7.51], [4.86, 0.08, 7.91], [2.65, 2.95, 7.81], [1.06, 1.64, 8.38], [1.58, 4.52, 8.53], [0.07, 3.15, 9.27], [2.42, 0.56, 9.26], [4.2, 5.25, 9.63], [3.24, 2.48, 9.75], [1.81, 0.66, 11.02], [0.85, 3.35, 11.15], [2.54, 2.6, 11.45], [5.04, 5.29, 11.47], [3.51, 4.0, 12.19], [4.06, 1.43, 12.28], [2.52, 0.13, 13.0], [5.04, 2.84, 13.01], [1.68, 2.08, 13.3], [0.7, 4.78, 13.41], [4.35, 2.99, 14.74], [3.36, 0.24, 14.85], [0.0, 4.92, 15.14], [2.52, 2.19, 15.15], [0.98, 0.89, 15.87], [1.54, 3.77, 15.97], [0.0, 2.47, 16.69], [2.52, 5.18, 16.7], [4.2, 4.41, 16.99], [3.22, 1.67, 17.1], [1.83, 5.33, 18.43], [0.84, 2.58, 18.54], [2.52, 1.81, 18.83], [5.04, 4.52, 18.84], [3.5, 3.22, 19.55], [4.06, 0.66, 19.64], [2.51, 4.8, 20.39], [5.04, 2.06, 20.38], [1.68, 1.3, 20.67], [0.68, 3.99, 20.82], [4.36, 2.17, 22.07], [3.32, 4.87, 22.22], [5.01, 4.1, 22.56], [2.5, 1.47, 22.52], [0.93, 0.08, 23.34], [1.48, 2.97, 23.49], [5.04, 1.7, 24.07], [2.56, 4.57, 24.1], [4.02, 3.5, 24.21], [3.24, 0.84, 24.37], [0.64, 1.65, 46.38], [4.8, 0.01, 46.0], [2.26, 0.82, 45.79], [1.66, 3.38, 45.82], [4.28, 2.75, 45.75], [0.32, 4.26, 44.81], [2.86, 2.08, 44.68], [3.72, 3.86, 43.59], [1.2, 2.45, 43.52], [1.23, 5.18, 43.34], [3.78, 1.07, 43.31], [2.89, 4.81, 42.11], [0.38, 1.43, 42.11], [4.5, 5.27, 41.18], [1.98, 0.96, 41.18], [2.05, 3.71, 40.96], [4.57, 2.52, 40.96], [0.37, 4.04, 39.81], [2.89, 2.19, 39.81], [1.21, 2.52, 38.67], [3.73, 3.71, 38.67], [3.8, 0.96, 38.44], [1.27, 5.27, 38.44], [0.36, 1.43, 37.51], [2.88, 4.8, 37.51], [2.02, 1.05, 36.31], [4.54, 5.18, 36.31], [4.54, 2.45, 36.1], [2.02, 3.78, 36.1], [2.88, 2.08, 34.9], [0.36, 4.15, 34.9], [1.27, 2.54, 33.97], [3.8, 3.69, 33.97], [3.73, 0.99, 33.74], [1.2, 5.24, 33.74], [2.88, 4.91, 32.6], [0.36, 1.32, 32.6], [4.57, 5.24, 31.46], [2.05, 0.99, 31.46], [1.97, 3.68, 31.22], [4.5, 2.55, 31.23], [0.37, 4.15, 30.29], [2.89, 2.09, 30.31], [3.77, 3.73, 29.03], [1.25, 2.48, 29.1], [1.27, 5.15, 28.89], [3.78, 1.02, 28.93], [2.97, 4.84, 27.64], [0.4, 1.37, 27.75], [4.59, 5.21, 26.88], [2.1, 1.07, 26.92], [2.26, 4.01, 26.1], [4.83, 2.3, 26.33], [2.97, 2.25, 25.65]], "relaxed_positions_A": [[4.34, 3.89, 7.38], [3.44, 1.09, 7.51], [4.86, 0.08, 7.91], [2.65, 2.95, 7.81], [1.06, 1.64, 8.38], [1.58, 4.52, 8.53], [0.07, 3.15, 9.27], [2.42, 0.56, 9.26], [4.2, 5.25, 9.63], [3.24, 2.48, 9.75], [1.81, 0.66, 11.02], [0.85, 3.35, 11.15], [2.54, 2.6, 11.45], [5.04, 5.29, 11.47], [3.51, 4.0, 12.19], [4.06, 1.43, 12.28], [2.52, 0.13, 13.0], [5.04, 2.84, 13.01], [1.68, 2.08, 13.3], [0.7, 4.78, 13.41], [4.35, 2.99, 14.74], [3.36, 0.24, 14.85], [0.0, 4.92, 15.14], [2.52, 2.19, 15.15], [0.98, 0.89, 15.87], [1.54, 3.77, 15.97], [0.0, 2.47, 16.69], [2.52, 5.18, 16.7], [4.2, 4.41, 16.99], [3.22, 1.67, 17.1], [1.83, 5.33, 18.43], [0.84, 2.58, 18.54], [2.52, 1.81, 18.83], [5.04, 4.52, 18.84], [3.5, 3.21, 19.56], [4.06, 0.65, 19.65], [2.51, 4.8, 20.39], [5.04, 2.06, 20.38], [1.68, 1.3, 20.68], [0.69, 3.99, 20.84], [4.36, 2.17, 22.08], [3.32, 4.87, 22.23], [5.02, 4.09, 22.57], [2.51, 1.49, 22.52], [0.93, 0.08, 23.35], [1.48, 2.98, 23.52], [5.04, 1.69, 24.09], [2.56, 4.58, 24.09], [4.02, 3.51, 24.23], [3.23, 0.85, 24.38], [0.64, 1.67, 46.4], [4.79, 0.03, 46.02], [2.26, 0.84, 45.81], [1.65, 3.39, 45.84], [4.28, 2.77, 45.77], [0.32, 4.28, 44.83], [2.86, 2.1, 44.7], [3.71, 3.88, 43.61], [1.2, 2.47, 43.54], [1.23, 5.2, 43.36], [3.78, 1.09, 43.33], [2.88, 4.83, 42.13], [0.37, 1.44, 42.13], [4.5, 5.29, 41.21], [1.97, 0.98, 41.21], [2.04, 3.72, 40.98], [4.57, 2.54, 40.98], [0.36, 4.06, 39.83], [2.89, 2.2, 39.83], [1.2, 2.54, 38.69], [3.72, 3.73, 38.69], [3.8, 0.98, 38.46], [1.27, 5.28, 38.46], [0.36, 1.44, 37.53], [2.88, 4.82, 37.53], [2.02, 1.07, 36.33], [4.54, 5.19, 36.33], [4.54, 2.47, 36.12], [2.01, 3.79, 36.12], [2.88, 2.1, 34.92], [0.35, 4.17, 34.92], [1.27, 2.56, 34.0], [3.79, 3.7, 34.0], [3.72, 1.0, 33.77], [1.2, 5.26, 33.76], [2.88, 4.93, 32.62], [0.36, 1.34, 32.62], [4.56, 5.26, 31.48], [2.04, 1.0, 31.48], [1.97, 3.7, 31.25], [4.5, 2.56, 31.25], [0.37, 4.17, 30.31], [2.88, 2.1, 30.33], [3.78, 3.74, 29.06], [1.26, 2.5, 29.12], [1.27, 5.18, 28.92], [3.78, 1.03, 28.96], [2.96, 4.85, 27.66], [0.38, 1.39, 27.77], [4.58, 5.22, 26.9], [2.09, 1.09, 26.95], [2.26, 4.02, 26.14], [4.82, 2.3, 26.34], [2.95, 2.27, 25.66]], "largest_force_eV_per_A": 0.01}, "notes_on_the_results": {"warnings": ["MgNb₂O₆'s bare levels, and so the dipole, are those of its partly filled plane, and may be far from a real surface's. So may the line-up, where the crystals hardly bond."]}, "run_times": ["structure search with the learned potential PET-MAD and D3 (104 atoms): 386 s on 16 vCPUs (AMD EPYC).", "r²SCAN+rVV10 potentials and edges of a bulk crystal in our DFT code, 2 runs (10 to 36 atoms): 5 to 7 s each on 16 vCPUs (AMD EPYC).", "HSE06 band edges of a bulk crystal in our DFT code (10 atoms): 7 s on 16 vCPUs (AMD EPYC).", "HSE06 band edges of a bulk crystal in our DFT code (36 atoms): 15 s on 60 vCPUs (AMD EPYC).", "r²SCAN+rVV10 relaxation of a slab in our DFT code, 3 runs (50 to 104 atoms): 47 to 373 s each on 16 vCPUs (AMD EPYC, Intel Xeon).", "r²SCAN+rVV10 single point of a slab in our DFT code, 3 runs (50 to 104 atoms): 17 to 78 s each on 16 vCPUs (AMD EPYC, Intel Xeon)."]}